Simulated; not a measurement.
{"material": "Pm-3m ScPt(111) on I4/mmm Bi₂O₂Te(101)", "family": "metals on semiconductors and insulators", "design": {"substrate": "Bi2O2Te", "film": "ScPt", "fit": 1}, "method": "One abrupt interface between two stoichiometric slabs in vacuum, at 0 K, with the film strained to the substrate. Indices are on the axes of each space group's standard setting. Each crystal was relaxed beforehand in r²SCAN+rVV10 in VASP. The learned potential PET-MAD ranked its faces and endings, and with D3 chose the arrangement, and but for magnetic metals and some other magnets set the film's thinning and inner displacements and each slab's far face, which DFT holds as they are. r²SCAN+rVV10 in our DFT code (PAW, 480 eV, dipole correction) relaxed up to 6 Å on each side of the interface, and the same atoms of each slab alone, for up to three pairs of endings. The values are those of the pair with the highest work of separation less the cost of its two cuts, which is the potential's less what the bare slabs gain in DFT. Band edges are those of the unstrained bulk crystals in HSE06, plus any spin–orbit shift, lined up by the atoms' potentials in each slab's middle, and followed to the interface along any field there. The spin–orbit shifts of Bi₂O₂Te are HSE06's own, on that build. They're how far the whole zone's edges move, against the mean potential, when the coupling is turned on.", "check_against_measurements": {"summary": "The barriers were compared with published measurements on 249 pairs, whatever face was measured and with a pair's two barriers related by its measured gap, and were 0.45 eV off for electrons and 0.53 for holes (root mean square), with the largest misses on wide gaps. Their differences between two substrates under one metal beat predicting none, though for electrons only narrowly without the gaps of over 5 eV, but those between two metals on one substrate didn't: they were 0.44 eV off against 0.38, though 70% of those measured at 0.2 eV or more had the right sign. The works were compared with those of 62 pairs, mostly from liquid drops on ceramics or glass and then raised by 28% (the median by which the solid metals' calculated surface energies exceed their liquids' measured surface tensions), and were 0.76 J/m² too high on average, most of all on nitrides, SiC and diamond, and their differences were worse than predicting none (1.04 against 0.54 J/m²). The dipole is unchecked. Where two metals' barriers were calculated to differ by 0.65 eV or more, the measured difference was typically a third of that, so a ranking of metals is the calculation's, and may not hold in real contacts. The 25 electron barriers that were calculated at 0.6 eV or less, with 1.5 eV or more for holes, were 0.5 eV too low on average. About a fifth of the library was added after this comparison: most of its magnets, ordered alloys and semimetals, every crystal of over 24 atoms, and those with Pr, Nd or a noble gas. Eleven electron barriers with those metals, seven of them Cr's, were then 0.77 eV off, or 0.43 without Cr on BN, which was 2.2 eV too low. Three more were stopped unfinished.", "properties": {"electron barrier": {"bar": "missed, with an error in a change of substrate of 0.63 eV, against a bar of 0.40 and 1.31 for predicting no change", "least_change_taken_as_resolved": "0.65 eV"}, "hole barrier": {"bar": "missed, with an error in a change of substrate of 0.80 eV, against a bar of 0.40 and 1.71 for predicting no change", "least_change_taken_as_resolved": "0.8 eV"}}, "failed": {"a barrier's change between two metals on one substrate": "an error of 0.44 eV, against a bar of 0.40 and 0.38 for predicting no change", "work of separation": "an error in a change of 1.04 J/m², against a bar of 0.45 and 0.54 for predicting no change"}}, "known_limit": "Against measurements of liquid metals on crystals with a gap, this method's works of separation did worse than predicting no change. They are those of ideal, clean faces, and can be many times the measured ones, above all on diamond, SiC and nitrides. Our DFT code often warns that a k-mesh, which is shifted off Γ, lacks the crystal's symmetry. For 107 bulk crystals with that warning, the HSE06 gaps were within 0.1 eV of VASP's. Its effect on the slabs is untested.", "warnings": ["Nothing tests how far the two crystals would react in time, or whether this interface could be grown. Other faces, endings or oxygen contents can give very different values."], "caution": "Some of these results are doubtful; see the notes after them.", "substrate": {"formula": "Bi2O2Te", "space_group": "I4/mmm", "lattice_lengths_A": [3.98, 3.98, 12.696], "face": "(101)", "cells_in_the_ending": 1, "outer_planes_before_relaxing": "Bi, O at 0.4 Å, Te at 1.3 Å, O at 2.3 Å", "on_the_relaxed_bare_face": "each element's outermost atom lies at a depth of 0.0 Å for Bi, 0.2 Å for O and 0.9 Å for Te", "hse06_gap_eV": 0.1, "r2scan_rvv10_gap_without_spin_orbit_coupling_eV": 0.18, "spin_orbit_coupling_included": true, "bare_ionisation_energy_eV": 4.17, "bare_electron_affinity_eV": 4.08}, "film": {"formula": "ScPt", "space_group": "Pm-3m", "lattice_lengths_A": [3.282, 3.282, 3.282], "face": "(111)", "cells_in_the_ending": 1, "outer_planes_before_relaxing": "Sc, Pt at 0.9 Å, Sc at 1.9 Å, Pt at 2.8 Å", "on_the_relaxed_bare_face": "each element's outermost atom lies at a depth of 0.0 Å for Sc and 1.0 Å for Pt", "note": "The lattice lengths are the unstrained crystal's, and the bare levels the strained film's.", "bare_work_function_eV": 2.73}, "fit": "6 cells of ScPt(111) on 4 of Bi₂O₂Te(101), with [1-21] along [010], in 105.9 Å² and 204 atoms; the film is strained by −1.0% and −4.5% in the plane and +2.8% along its normal", "values": {"electron_barrier_eV": null, "hole_barrier_eV": null, "work_of_separation_J_per_m2": 2.22, "shortest_distance_across_A": 1.89, "interface_dipole_eV": null}, "standard_errors": {"electron_barrier_eV": null, "hole_barrier_eV": null, "interface_dipole_eV": null}, "definitions": {"electron_barrier_eV": "The substrate's conduction edge less the Fermi level.", "hole_barrier_eV": "The Fermi level less the substrate's valence edge.", "work_of_separation_J_per_m2": "The energy to part the interface into two relaxed slabs, with the film still strained.", "shortest_distance_across_A": "The shortest distance between an atom of the substrate and one of the film.", "interface_dipole_eV": "How far joining raises the film's levels against the substrate's, from where a common vacuum level puts them.", "standard_errors": "Rough allowances for tied endings, a field in a slab, charge in r²SCAN's bands or a semimetal's gap on the k-mesh. They aren't statistical, and leave out the method's own error."}, "search": ["the learned potential PET-MAD, with D3's dispersion, relaxed 32 placings of 2 pairs of endings, and has a work of separation of 2.31 J/m² for this one", "Bi₂O₂Te ends, before relaxing and in one cell of its face, in Bi, O at 0.4 Å, Te at 1.3 Å, O at 2.3 Å", "ScPt ends, before relaxing and in one cell of its face, in Sc, Pt at 0.9 Å, Sc at 1.9 Å, Pt at 2.8 Å"], "other_endings": null, "bonding": "shortest distance across 1.89 Å (Sc–O, the film's atom first); contacts within 1.17 times their covalent radii and 0.7 Å of both atoms' shortest: Sc–O 3.8 per nm² at 1.89–1.99 Å, Pt–Bi 4.7 per nm² at 2.75–3.21 Å, Sc–Bi 6.6 per nm² at 2.91–3.42 Å, Pt–Te 0.9 per nm² at 2.94 Å, Sc–Te 3.8 per nm² at 2.95–3.13 Å", "structure": {"cell_A": [[-7.959, 0.0, 0.0], [0.0, -13.305, 0.0], [0.0, 0.0, 50.4]], "symbols": "Bi O Te O Bi Bi O Te O Bi Bi O Te O Bi Bi O Te O Bi Bi O Te O Bi Bi O Te O Bi Bi O Te O Bi Bi O Te O Bi Bi O Te O Bi Bi O Te O Bi Bi O Te O Bi Bi O Te O Bi Bi O Te O Bi Bi O Te O Bi Bi O Te O Bi Bi O Te O Bi Bi O Te O Bi Bi O Te O Bi Bi O Te O Bi Bi O Te O Bi Bi O Te O Bi Bi O Te O Bi Bi O Te O Bi Bi O Te O Bi Pt Sc Pt Sc Pt Sc Pt Sc Pt Sc Pt Sc Pt Sc Pt Sc Pt Sc Pt Sc Pt Sc Pt Sc Pt Sc Pt Sc Pt Sc Pt Sc Pt Sc Pt Sc Pt Sc Pt Sc Pt Sc Pt Sc Pt Sc Pt Sc Pt Sc Pt Sc Pt Sc Pt Sc Pt Sc Pt Sc Pt Sc Pt Sc Pt Sc Pt Sc Pt Sc Pt Sc Pt Sc Pt Sc Pt Sc Pt Sc Pt Sc Pt Sc", "substrate_atoms": 120, "positions_from_the_learned_potential_A": [[-5.98, -5.15, 7.37], [-3.98, -4.01, 7.62], [-5.97, -0.72, 8.3], [-5.97, -4.39, 9.41], [-3.98, -3.24, 9.64], [-5.97, -6.18, 10.96], [-3.98, -4.95, 11.27], [-5.97, -1.89, 12.21], [-5.97, -5.52, 13.16], [-3.98, -4.34, 13.52], [-3.98, -0.63, 14.69], [-3.98, -6.11, 15.05], [-5.97, -3.08, 16.0], [-3.98, -0.05, 16.95], [-3.98, -5.53, 17.32], [-3.98, -1.82, 18.48], [-5.97, -0.65, 18.85], [-5.97, -4.27, 19.8], [-3.98, -1.24, 20.75], [-5.97, -0.07, 21.12], [-3.98, -3.01, 22.28], [-5.97, -1.84, 22.65], [-5.96, -5.49, 23.62], [-3.97, -2.31, 24.52], [-5.98, -1.27, 24.86], [-3.99, -4.06, 26.02], [-5.98, -2.99, 26.22], [-6.01, -6.33, 28.16], [-3.8, -3.42, 28.15], [-6.1, -2.44, 30.52], [-2.0, -5.15, 7.37], [-0.0, -4.01, 7.62], [-1.99, -0.72, 8.3], [-1.99, -4.39, 9.41], [-0.0, -3.24, 9.64], [-1.99, -6.18, 10.96], [-7.96, -4.95, 11.27], [-1.99, -1.89, 12.21], [-1.99, -5.52, 13.16], [-7.96, -4.34, 13.52], [-0.0, -0.63, 14.69], [-0.0, -6.11, 15.05], [-1.99, -3.08, 16.0], [0.0, -0.05, 16.95], [-7.96, -5.53, 17.32], [-0.0, -1.82, 18.48], [-1.99, -0.65, 18.85], [-1.99, -4.27, 19.8], [0.0, -1.24, 20.75], [-1.99, -0.07, 21.12], [-0.0, -3.01, 22.28], [-1.99, -1.84, 22.65], [-1.97, -5.46, 23.59], [-7.95, -2.34, 24.49], [-1.96, -1.26, 24.81], [-7.9, -4.11, 26.06], [-1.94, -3.01, 26.18], [-2.06, -6.52, 27.62], [-0.19, -3.81, 28.28], [-1.89, -2.44, 28.66], [-3.99, -11.81, 7.37], [-1.99, -10.66, 7.62], [-3.98, -7.37, 8.3], [-3.98, -11.05, 9.41], [-1.99, -9.89, 9.64], [-3.98, -12.83, 10.96], [-1.99, -11.61, 11.27], [-3.98, -8.54, 12.21], [-3.98, -12.17, 13.16], [-1.99, -11.0, 13.52], [-1.99, -7.28, 14.69], [-1.99, -12.76, 15.05], [-3.98, -9.73, 16.0], [-1.99, -6.71, 16.95], [-1.99, -12.19, 17.32], [-1.99, -8.47, 18.48], [-3.98, -7.3, 18.85], [-3.98, -10.92, 19.8], [-1.99, -7.9, 20.75], [-3.98, -6.72, 21.12], [-1.99, -9.66, 22.28], [-3.98, -8.49, 22.65], [-3.97, -12.03, 23.8], [-2.0, -9.06, 24.63], [-4.06, -7.79, 24.8], [-1.71, -10.85, 25.91], [-4.47, -9.07, 26.59], [-3.77, -13.23, 29.55], [-2.51, -10.27, 27.97], [-3.96, -8.75, 28.68], [-0.01, -11.81, 7.37], [-5.97, -10.66, 7.62], [-7.96, -7.37, 8.3], [-0.0, -11.05, 9.41], [-5.97, -9.89, 9.64], [-0.0, -12.83, 10.96], [-5.97, -11.61, 11.27], [0.0, -8.54, 12.21], [0.0, -12.17, 13.16], [-5.97, -11.0, 13.52], [-5.97, -7.28, 14.69], [-5.97, -12.76, 15.05], [0.0, -9.73, 16.0], [-5.97, -6.71, 16.95], [-5.97, -12.19, 17.32], [-5.97, -8.47, 18.48], [0.0, -7.3, 18.85], [0.0, -10.92, 19.8], [-5.97, -7.9, 20.75], [-7.96, -6.72, 21.12], [-5.97, -9.66, 22.28], [0.0, -8.49, 22.65], [-7.92, -12.1, 23.65], [-5.98, -9.01, 24.48], [-7.94, -7.91, 24.87], [-5.96, -10.61, 26.42], [-7.88, -9.6, 26.39], [-7.76, -12.92, 28.33], [-5.59, -10.34, 28.66], [-0.74, -8.52, 30.48], [-6.97, -4.66, 43.03], [-5.6, -2.44, 42.58], [-0.3, -2.44, 41.29], [-6.91, -4.66, 40.49], [-5.58, -2.44, 39.56], [-0.25, -2.43, 38.54], [-6.85, -4.65, 37.6], [-5.53, -2.43, 36.63], [-0.21, -2.4, 35.64], [-6.84, -4.71, 34.77], [-5.56, -2.43, 33.97], [-0.16, -2.55, 32.84], [-6.73, -4.79, 32.03], [-3.77, -4.88, 29.42], [-6.97, -9.1, 43.03], [-5.6, -6.88, 42.58], [-0.3, -6.87, 41.29], [-6.91, -9.09, 40.49], [-5.58, -6.87, 39.56], [-0.25, -6.87, 38.54], [-6.85, -9.09, 37.6], [-5.53, -6.87, 36.63], [-0.2, -6.86, 35.67], [-6.69, -9.14, 34.71], [-5.45, -6.89, 33.75], [-0.27, -6.91, 32.8], [-6.42, -9.2, 32.05], [-5.63, -6.95, 30.96], [-2.99, -6.88, 43.03], [-1.62, -4.66, 42.58], [-4.28, -4.66, 41.29], [-2.93, -6.87, 40.49], [-1.6, -4.65, 39.56], [-4.23, -4.65, 38.54], [-2.87, -6.87, 37.6], [-1.55, -4.65, 36.63], [-4.2, -4.67, 35.58], [-2.89, -6.83, 34.62], [-1.52, -4.68, 33.84], [-4.19, -4.42, 32.67], [-2.99, -6.51, 31.66], [-0.34, -5.16, 29.71], [-6.97, -0.23, 43.03], [-5.6, -11.31, 42.58], [-0.3, -11.31, 41.29], [-6.91, -0.22, 40.49], [-5.58, -11.31, 39.56], [-0.25, -11.3, 38.54], [-6.85, -0.21, 37.6], [-5.53, -11.3, 36.63], [-0.23, -11.29, 35.68], [-6.84, -0.11, 34.73], [-5.35, -11.38, 33.51], [-0.31, -11.13, 32.7], [-6.91, -0.13, 32.13], [-5.84, -11.33, 30.33], [-2.99, -11.31, 43.03], [-1.62, -9.09, 42.58], [-4.28, -9.09, 41.29], [-2.93, -11.31, 40.49], [-1.6, -9.09, 39.56], [-4.23, -9.09, 38.54], [-2.87, -11.3, 37.6], [-1.55, -9.09, 36.63], [-4.14, -9.08, 35.52], [-2.87, -11.33, 34.6], [-1.43, -9.04, 34.07], [-3.69, -9.13, 32.47], [-2.86, -11.66, 31.8], [-1.64, -11.09, 29.43], [-2.99, -2.44, 43.03], [-1.62, -0.22, 42.58], [-4.28, -0.22, 41.29], [-2.93, -2.44, 40.49], [-1.6, -0.22, 39.56], [-4.23, -0.22, 38.54], [-2.87, -2.43, 37.6], [-1.55, -0.21, 36.63], [-4.18, -0.19, 35.44], [-2.84, -2.44, 34.72], [-1.55, -0.26, 33.72], [-4.23, -0.53, 32.52], [-2.04, -3.58, 31.2], [-1.24, -0.55, 30.91]], "relaxed_positions_A": [[-5.98, -5.15, 7.37], [-3.98, -4.01, 7.62], [-5.97, -0.72, 8.3], [-5.97, -4.39, 9.41], [-3.98, -3.24, 9.64], [-5.97, -6.18, 10.96], [-3.98, -4.95, 11.27], [-5.97, -1.89, 12.21], [-5.97, -5.52, 13.16], [-3.98, -4.34, 13.52], [-3.98, -0.63, 14.69], [-3.98, -6.11, 15.05], [-5.97, -3.08, 16.0], [-3.98, -0.05, 16.95], [-3.98, -5.53, 17.32], [-3.98, -1.82, 18.48], [-5.97, -0.65, 18.85], [-5.97, -4.27, 19.8], [-3.98, -1.24, 20.75], [-5.97, -0.07, 21.12], [-3.98, -3.01, 22.28], [-5.97, -1.84, 22.65], [-5.96, -5.47, 23.56], [-3.96, -2.31, 24.51], [-5.98, -1.28, 24.86], [-3.97, -4.08, 26.05], [-5.99, -3.0, 26.21], [-5.99, -6.37, 28.02], [-3.8, -3.4, 28.13], [-6.03, -2.49, 30.57], [-2.0, -5.15, 7.37], [-0.0, -4.01, 7.62], [-1.99, -0.72, 8.3], [-1.99, -4.39, 9.41], [-0.0, -3.24, 9.64], [-1.99, -6.18, 10.96], [-7.96, -4.95, 11.27], [-1.99, -1.89, 12.21], [-1.99, -5.52, 13.16], [-7.96, -4.34, 13.52], [0.0, -0.63, 14.69], [0.0, -6.11, 15.05], [-1.99, -3.08, 16.0], [0.0, -0.05, 16.95], [-7.96, -5.53, 17.32], [0.0, -1.82, 18.48], [-1.99, -0.65, 18.85], [-1.99, -4.27, 19.8], [0.0, -1.24, 20.75], [-1.99, -0.07, 21.12], [0.0, -3.01, 22.28], [-1.99, -1.84, 22.65], [-1.97, -5.45, 23.52], [-7.94, -2.33, 24.47], [-1.95, -1.27, 24.81], [-7.9, -4.13, 26.1], [-1.92, -3.03, 26.16], [-2.09, -6.51, 27.52], [-0.15, -3.82, 28.27], [-1.87, -2.48, 28.77], [-3.99, -11.81, 7.37], [-1.99, -10.66, 7.62], [-3.98, -7.37, 8.3], [-3.98, -11.05, 9.41], [-1.99, -9.89, 9.64], [-3.98, -12.83, 10.96], [-1.99, -11.61, 11.27], [-3.98, -8.54, 12.21], [-3.98, -12.17, 13.16], [-1.99, -11.0, 13.52], [-1.99, -7.28, 14.69], [-1.99, -12.76, 15.05], [-3.98, -9.73, 16.0], [-1.99, -6.71, 16.95], [-1.99, -12.19, 17.32], [-1.99, -8.47, 18.48], [-3.98, -7.3, 18.85], [-3.98, -10.92, 19.8], [-1.99, -7.9, 20.75], [-3.98, -6.72, 21.12], [-1.99, -9.66, 22.28], [-3.98, -8.49, 22.65], [-3.97, -12.05, 23.71], [-1.98, -9.06, 24.61], [-4.05, -7.84, 24.83], [-1.69, -10.83, 25.96], [-4.42, -9.19, 26.51], [-3.73, -13.19, 29.47], [-2.42, -10.21, 27.92], [-3.95, -8.74, 28.68], [-0.01, -11.81, 7.37], [-5.97, -10.66, 7.62], [-7.96, -7.37, 8.3], [-0.0, -11.05, 9.41], [-5.97, -9.89, 9.64], [-0.0, -12.83, 10.96], [-5.97, -11.61, 11.27], [0.0, -8.54, 12.21], [0.0, -12.17, 13.16], [-5.97, -11.0, 13.52], [-5.97, -7.28, 14.69], [-5.97, -12.76, 15.05], [0.0, -9.73, 16.0], [-5.97, -6.71, 16.95], [-5.97, -12.19, 17.32], [-5.97, -8.47, 18.48], [0.0, -7.3, 18.85], [0.0, -10.92, 19.8], [-5.97, -7.9, 20.75], [-7.96, -6.72, 21.12], [-5.97, -9.66, 22.28], [0.0, -8.49, 22.65], [-7.92, -12.11, 23.58], [-5.99, -8.97, 24.43], [-7.92, -7.91, 24.86], [-5.95, -10.67, 26.47], [-7.86, -9.62, 26.35], [-7.79, -12.88, 28.29], [-5.59, -10.34, 28.62], [-0.69, -8.36, 30.34], [-7.0, -4.64, 43.07], [-5.64, -2.42, 42.61], [-0.34, -2.42, 41.33], [-6.94, -4.63, 40.52], [-5.61, -2.41, 39.59], [-0.28, -2.41, 38.57], [-6.89, -4.63, 37.63], [-5.56, -2.41, 36.66], [-0.23, -2.38, 35.64], [-6.86, -4.7, 34.76], [-5.58, -2.42, 33.92], [-0.26, -2.53, 32.84], [-6.79, -4.77, 31.97], [-3.83, -4.86, 29.41], [-7.0, -9.07, 43.07], [-5.64, -6.85, 42.61], [-0.34, -6.85, 41.33], [-6.94, -9.07, 40.52], [-5.61, -6.85, 39.59], [-0.28, -6.85, 38.57], [-6.89, -9.06, 37.63], [-5.56, -6.84, 36.66], [-0.24, -6.83, 35.72], [-6.66, -9.13, 34.68], [-5.49, -6.87, 33.68], [-0.32, -6.9, 32.83], [-6.51, -9.23, 32.02], [-5.69, -6.97, 30.93], [-3.02, -6.86, 43.07], [-1.66, -4.64, 42.61], [-4.32, -4.63, 41.33], [-2.96, -6.85, 40.52], [-1.63, -4.63, 39.59], [-4.26, -4.63, 38.57], [-2.91, -6.84, 37.63], [-1.58, -4.63, 36.66], [-4.24, -4.67, 35.61], [-2.96, -6.86, 34.66], [-1.56, -4.71, 33.86], [-4.2, -4.47, 32.68], [-3.05, -6.56, 31.57], [-0.36, -5.24, 29.63], [-7.0, -0.2, 43.07], [-5.64, -11.29, 42.61], [-0.34, -11.29, 41.33], [-6.94, -0.2, 40.52], [-5.61, -11.28, 39.59], [-0.28, -11.28, 38.57], [-6.89, -0.19, 37.63], [-5.56, -11.28, 36.66], [-0.25, -11.27, 35.71], [-6.87, -0.09, 34.72], [-5.37, -11.4, 33.41], [-0.33, -11.14, 32.73], [-6.91, -0.19, 32.1], [-5.8, -11.32, 30.34], [-3.02, -11.29, 43.07], [-1.66, -9.07, 42.61], [-4.32, -9.07, 41.33], [-2.96, -11.29, 40.52], [-1.63, -9.07, 39.59], [-4.26, -9.06, 38.57], [-2.91, -11.28, 37.63], [-1.58, -9.06, 36.66], [-4.21, -9.06, 35.78], [-2.94, -11.29, 34.6], [-1.45, -9.02, 34.09], [-3.73, -9.13, 32.42], [-2.85, -11.63, 31.8], [-1.63, -10.98, 29.46], [-3.02, -2.42, 43.07], [-1.66, -0.2, 42.61], [-4.32, -0.2, 41.33], [-2.96, -2.42, 40.52], [-1.63, -0.2, 39.59], [-4.26, -0.19, 38.57], [-2.91, -2.41, 37.63], [-1.58, -0.19, 36.66], [-4.22, -0.16, 35.5], [-2.89, -2.42, 34.76], [-1.6, -0.26, 33.72], [-4.21, -0.52, 32.5], [-2.01, -3.79, 31.18], [-1.2, -0.38, 30.9]], "largest_force_eV_per_A": 0.047}, "notes_on_the_results": {"warnings": ["Spin–orbit coupling may close or invert Bi₂O₂Te's gap, so its edges may be out by a few tenths of an eV.", "The Fermi level has reached r²SCAN's own conduction band, whose carriers hold it back, so the barriers are less sure. The edges are read just behind the relaxed atoms.", "The joined cell has rearranged, moving an atom of Te in Bi₂O₂Te by 2.1 Å and an atom of Sc in ScPt by 3.3 Å, and another search could end elsewhere.", "The crystals have begun to react or mix, and the values include that. These atoms have lost at least half of their shortest bonds to their own crystal, and are bonded to the other: 2 Bi of Bi₂O₂Te (from O to Pt), 1 Te of Bi₂O₂Te (from Bi to Sc) and 2 Sc of ScPt (from Pt to O).", "The comparison with measurements had no search of the whole zone, and took every spin–orbit shift from r²SCAN, so it doesn't test how the edges of Bi₂O₂Te are found here."], "why_null": "Values of electron_barrier_eV, hole_barrier_eV, interface_dipole_eV and other_endings that aren't known to be sound are left out."}, "run_times": ["structure search with the learned potential PET-MAD and D3 (204 atoms): 514 s on 16 vCPUs (AMD EPYC).", "r²SCAN+rVV10 potentials and edges of a bulk crystal in our DFT code (5 atoms): 5 s on 16 vCPUs (Intel Xeon).", "HSE06 band edges of a bulk crystal in our DFT code (5 atoms): 6 s on 16 vCPUs (AMD EPYC).", "r²SCAN+rVV10 relaxation of a slab in our DFT code, 5 runs (84 to 204 atoms): 122 to 2,952 s each on 16 vCPUs (Intel Xeon).", "r²SCAN+rVV10 single point of a slab in our DFT code, 2 runs (204 atoms): 531 to 651 s each on 60 vCPUs (Intel Xeon).", "r²SCAN+rVV10 single point of a slab in our DFT code, 3 runs (84 to 120 atoms): 264 to 397 s each on 16 vCPUs (Intel Xeon).", "HSE06 band edges of Bi₂O₂Te, at listed points and over the zone, in our DFT code (5 atoms): 12 s on 16 vCPUs (AMD EPYC).", "HSE06 band edges of Bi₂O₂Te over the zone, without and with spin–orbit coupling, each started from r²SCAN, in our DFT code (5 atoms): 234 s on 16 vCPUs (Intel Xeon)."]}